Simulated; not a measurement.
{"material": "Cmce LaOS(110) on R3m Sb₂TeSe₂(0001)", "family": "junctions of semiconductors and insulators", "design": {"substrate": "Sb2TeSe2", "film": "LaOS", "fit": 1}, "method": "One abrupt interface between two stoichiometric slabs in vacuum, at 0 K, with the film strained to the substrate. Indices are on the axes of each space group's standard setting. Each crystal was relaxed beforehand in r²SCAN+rVV10 in VASP. The learned potential PET-MAD ranked its faces and endings, and with D3 chose the arrangement, and but for magnetic metals and some other magnets set the film's thinning and inner displacements and each slab's far face, which DFT holds as they are. r²SCAN+rVV10 in our DFT code (PAW, 480 eV, dipole correction) relaxed up to 6 Å on each side of the interface, and the same atoms of each slab alone, for up to three pairs of endings. The values are those of the pair with the highest work of separation less the cost of its two cuts, which is the potential's less what the bare slabs gain in DFT. Band edges are those of the unstrained bulk crystals in HSE06, plus any spin–orbit shift, lined up by the atoms' potentials in each slab's middle, and followed to the interface along any field there. The spin–orbit shifts of Sb₂TeSe₂ are HSE06's own, on that build. They're how far the whole zone's edges move, against the mean potential, when the coupling is turned on. The spin–orbit shifts of LaOS are from r²SCAN in VASP. A bare slab's levels follow its field only until a band edge reaches the Fermi level, but the dipole follows it all the way, as the joined cell's levels do.", "check_against_measurements": {"summary": "The valence offsets were compared with published measurements on 103 pairs, whatever face was measured, and the conduction offsets on 40, many of them derived from measured gaps. They were 0.91 and 0.93 eV off (root mean square). Half of the valence offsets were within 0.38 eV, but 19 missed by over 1 eV, and the worst by 3.9 eV. Sorted afterwards, those with a face that is said to be made neutral by a partly filled plane, or with a warning of a field, did no better than predicting no change, and those with a gap of over 6 eV were about 1.2 eV off. The work and the dipole are unchecked. About a fifth of the library was added after this comparison: most of its magnets, ordered alloys and semimetals, every crystal of over 24 atoms, and those with Pr, Nd or a noble gas.", "properties": {"valence offset": {"bar": "missed, with a mean error in a change of 0.92 eV, against a bar of 0.35 and 1.76 for predicting no change", "least_change_taken_as_resolved": "0.95 eV"}, "conduction offset": {"bar": "missed, with a mean error in a change of 0.70 eV, against a bar of 0.35 and 1.42 for predicting no change", "least_change_taken_as_resolved": "0.95 eV"}}}, "known_limit": "Our DFT code often warns that a k-mesh, which is shifted off Γ, lacks the crystal's symmetry. For 107 bulk crystals with that warning, the HSE06 gaps were within 0.1 eV of VASP's. Its effect on the slabs is untested.", "warnings": ["Nothing tests how far the two crystals would react in time, or whether this interface could be grown. Other faces, endings or oxygen contents can give very different values."], "caution": "Some of these results are doubtful; see the notes after them.", "substrate": {"formula": "Sb2TeSe2", "space_group": "R3m", "lattice_lengths_A": [4.113, 4.113, 29.757], "face": "(0001)", "cells_in_the_ending": 1, "outer_planes_before_relaxing": "Te, Sb at 1.8 Å", "on_the_relaxed_bare_face": "each element's outermost atom lies at a depth of 0.0 Å for Te, 1.8 Å for Sb and 3.6 Å for Se", "hse06_gap_eV": 0.33, "r2scan_rvv10_gap_without_spin_orbit_coupling_eV": 0.57, "spin_orbit_coupling_included": true, "bare_ionisation_energy_eV": null, "bare_electron_affinity_eV": null}, "film": {"formula": "LaOS", "space_group": "Cmce", "lattice_lengths_A": [13.189, 5.927, 5.923], "face": "(110)", "cells_in_the_ending": 1, "outer_planes_before_relaxing": "LaS, O₂ at 0.9 Å, LaS at 1.6 Å, LaS at 2.8 Å", "on_the_relaxed_bare_face": "each element's outermost atom lies at a depth of 0.0 Å for S, 0.3 Å for La and 0.9 Å for O", "note": "The lattice lengths are the unstrained crystal's, and the bare levels the strained film's.", "hse06_gap_eV": 2.51, "r2scan_rvv10_gap_without_spin_orbit_coupling_eV": 1.82, "spin_orbit_coupling_included": true, "bare_ionisation_energy_eV": 3.73, "bare_electron_affinity_eV": 1.22}, "fit": "2 cells of LaOS(110) on 6 of Sb₂TeSe₂(0001), with [1-10] along [10-10], in 87.9 Å² and 174 atoms; the film is strained by +4.2% and −1.5% in the plane and −1.1% along its normal", "values": {"valence_offset_eV": null, "conduction_offset_eV": null, "work_of_separation_J_per_m2": 0.37, "shortest_distance_across_A": 3.17, "interface_dipole_eV": null, "alignment": null}, "standard_errors": {"valence_offset_eV": null, "conduction_offset_eV": null, "interface_dipole_eV": null}, "definitions": {"valence_offset_eV": "The film's valence edge less the substrate's.", "conduction_offset_eV": "The film's conduction edge less the substrate's.", "work_of_separation_J_per_m2": "The energy to part the interface into two relaxed slabs, with the film still strained.", "shortest_distance_across_A": "The shortest distance between an atom of the substrate and one of the film.", "interface_dipole_eV": "How far joining raises the film's levels against the substrate's, from where a common vacuum level puts them.", "standard_errors": "Rough allowances for tied endings, a field in a slab, charge in r²SCAN's bands or a semimetal's gap on the k-mesh. They aren't statistical, and leave out the method's own error."}, "search": ["the learned potential PET-MAD, with D3's dispersion, relaxed 32 placings, and has a work of separation of 0.40 J/m² for this one", "Sb₂TeSe₂ ends, before relaxing and in one cell of its face, in Te, Sb at 1.8 Å", "LaOS ends, before relaxing and in one cell of its face, in LaS, O₂ at 0.9 Å, LaS at 1.6 Å, LaS at 2.8 Å"], "other_endings": [], "bonding": "shortest distance across 3.17 Å (S–Te, the film's atom first); contacts within 1.17 times their covalent radii and 0.7 Å of both atoms' shortest: La–Te 4.5 per nm² at 3.39–4.02 Å", "structure": {"cell_A": [[0.0, 7.125, 0.0], [-12.34, 0.0, 0.0], [0.0, 0.0, 60.48]], "symbols": "Se Sb Se Sb Te Se Sb Se Sb Te Se Sb Se Sb Te Se Sb Se Sb Te Se Sb Se Sb Te Se Sb Se Sb Te Se Sb Se Sb Te Se Sb Se Sb Te Se Sb Se Sb Te Se Sb Se Sb Te Se Sb Se Sb Te Se Sb Se Sb Te Se Sb Se Sb Te Se Sb Se Sb Te Se Sb Se Sb Te Se Sb Se Sb Te Se Sb Se Sb Te Se Sb Se Sb Te La S O O S La La S O O S La La S O O S La La S O O S La La S O O S La La S O O S La La S O O S La La S O O S La La S O O S La La S O O S La La S O O S La La S O O S La La S O O S La La S O O S La", "substrate_atoms": 90, "positions_from_the_learned_potential_A": [[-8.22, 2.37, 6.66], [-6.17, 3.56, 8.15], [-6.16, 1.19, 9.98], [-8.23, 2.37, 11.83], [-8.23, 0.0, 13.6], [-6.17, 1.19, 16.59], [-8.23, 2.37, 18.1], [-8.23, 0.0, 19.9], [-6.17, 1.19, 21.75], [-8.23, 2.37, 23.52], [-8.23, 0.0, 26.51], [-6.17, 1.19, 28.01], [-8.26, 2.34, 29.8], [-4.11, 7.11, 31.72], [-6.2, 1.18, 33.47], [-10.28, 5.94, 6.66], [-8.22, 7.12, 8.15], [-8.22, 4.75, 9.98], [-10.28, 5.94, 11.83], [-10.28, 3.56, 13.6], [-8.23, 4.75, 16.59], [-10.28, 5.94, 18.1], [-10.28, 3.56, 19.9], [-8.23, 4.75, 21.75], [-10.28, 5.94, 23.52], [-10.28, 3.56, 26.51], [-8.23, 4.75, 28.01], [-10.29, 5.95, 29.82], [-6.15, 3.59, 31.67], [-8.2, 4.73, 33.37], [-4.11, 2.37, 6.66], [-2.05, 3.56, 8.15], [-2.05, 1.19, 9.98], [-4.11, 2.37, 11.83], [-4.11, 0.0, 13.6], [-2.06, 1.19, 16.59], [-4.11, 2.37, 18.1], [-4.11, 0.0, 19.9], [-2.06, 1.19, 21.75], [-4.11, 2.37, 23.52], [-4.11, 0.0, 26.51], [-2.06, 1.19, 28.01], [-4.07, 2.33, 29.81], [-12.34, 0.1, 31.69], [-2.04, 1.2, 33.51], [-6.17, 5.94, 6.66], [-4.11, 7.12, 8.15], [-4.11, 4.75, 9.98], [-6.17, 5.94, 11.83], [-6.17, 3.56, 13.6], [-4.11, 4.75, 16.59], [-6.17, 5.94, 18.1], [-6.17, 3.56, 19.9], [-4.11, 4.75, 21.75], [-6.17, 5.94, 23.52], [-6.17, 3.56, 26.51], [-4.11, 4.75, 28.01], [-6.15, 5.94, 29.86], [-2.1, 3.54, 31.72], [-4.18, 4.73, 33.49], [-12.34, 2.37, 6.66], [-10.28, 3.56, 8.15], [-10.28, 1.19, 9.98], [-12.34, 2.37, 11.83], [-12.34, 0.0, 13.6], [-10.28, 1.19, 16.59], [-0.0, 2.37, 18.1], [-12.34, 0.0, 19.9], [-10.28, 1.19, 21.75], [-12.34, 2.37, 23.52], [-12.34, 0.0, 26.51], [-10.28, 1.19, 28.01], [-0.02, 2.39, 29.85], [-8.25, 0.04, 31.68], [-10.27, 1.21, 33.49], [-2.05, 5.94, 6.66], [-12.34, 7.12, 8.15], [-12.33, 4.75, 9.98], [-2.06, 5.94, 11.83], [-2.06, 3.56, 13.6], [-12.34, 4.75, 16.59], [-2.06, 5.94, 18.1], [-2.06, 3.56, 19.9], [-12.34, 4.75, 21.75], [-2.06, 5.94, 23.52], [-2.06, 3.56, 26.51], [-0.0, 4.75, 28.01], [-2.08, 5.95, 29.85], [-10.26, 3.51, 31.65], [-12.31, 4.8, 33.35], [-6.73, 0.24, 53.55], [-10.71, 5.26, 53.82], [-11.49, 1.72, 52.92], [-8.1, 1.79, 52.87], [-9.14, 5.65, 52.45], [-6.69, 3.49, 52.12], [-9.8, 1.43, 51.31], [-12.17, 6.28, 50.97], [-11.33, 3.07, 50.39], [-8.25, 3.1, 50.31], [-7.51, 6.94, 49.66], [-9.79, 4.71, 49.48], [-6.72, 2.62, 48.55], [-10.58, 0.41, 48.33], [-11.34, 4.24, 47.72], [-8.25, 4.28, 47.65], [-9.01, 0.98, 47.03], [-6.71, 5.9, 46.82], [-9.8, 3.81, 45.88], [-12.1, 1.61, 45.66], [-11.34, 5.44, 45.04], [-8.26, 5.47, 44.98], [-7.5, 2.18, 44.36], [-9.8, 7.1, 44.14], [-6.72, 5.01, 43.2], [-10.58, 2.8, 42.98], [-11.34, 6.64, 42.37], [-8.25, 6.67, 42.3], [-9.01, 3.38, 41.68], [-6.71, 1.17, 41.47], [-9.8, 6.21, 40.52], [-12.11, 3.97, 40.4], [-11.34, 0.7, 39.73], [-8.25, 0.74, 39.63], [-7.4, 4.64, 39.0], [-9.79, 2.35, 38.66], [-6.74, 0.31, 37.88], [-10.58, 5.22, 37.67], [-11.5, 1.96, 37.16], [-8.12, 2.04, 37.05], [-8.99, 5.72, 36.39], [-6.71, 3.52, 36.34], [-0.56, 0.24, 53.55], [-4.54, 5.26, 53.82], [-5.32, 1.72, 52.92], [-1.93, 1.79, 52.87], [-2.97, 5.65, 52.45], [-0.52, 3.49, 52.12], [-3.63, 1.43, 51.31], [-6.0, 6.28, 50.97], [-5.16, 3.07, 50.39], [-2.08, 3.1, 50.31], [-1.34, 6.94, 49.66], [-3.62, 4.71, 49.48], [-0.54, 2.62, 48.55], [-4.41, 0.41, 48.33], [-5.17, 4.24, 47.72], [-2.08, 4.28, 47.65], [-2.84, 0.98, 47.03], [-0.54, 5.9, 46.82], [-3.63, 3.81, 45.88], [-5.93, 1.61, 45.66], [-5.17, 5.44, 45.04], [-2.09, 5.47, 44.98], [-1.33, 2.18, 44.36], [-3.63, 7.1, 44.14], [-0.54, 5.01, 43.2], [-4.41, 2.8, 42.98], [-5.17, 6.64, 42.37], [-2.08, 6.67, 42.3], [-2.84, 3.38, 41.68], [-0.54, 1.17, 41.47], [-3.64, 6.21, 40.52], [-5.93, 3.98, 40.37], [-5.18, 0.69, 39.71], [-2.1, 0.72, 39.66], [-1.28, 4.62, 39.07], [-3.64, 2.37, 38.7], [-0.58, 0.28, 37.92], [-4.29, 5.28, 37.54], [-5.34, 2.03, 37.17], [-1.97, 2.02, 37.12], [-2.66, 5.74, 36.28], [-0.55, 3.5, 36.42]], "relaxed_positions_A": [[-8.22, 2.37, 6.66], [-6.17, 3.56, 8.15], [-6.16, 1.19, 9.98], [-8.23, 2.37, 11.83], [-8.23, 0.0, 13.6], [-6.17, 1.19, 16.59], [-8.23, 2.37, 18.1], [-8.23, 0.0, 19.9], [-6.17, 1.19, 21.75], [-8.23, 2.37, 23.52], [-8.23, 0.0, 26.51], [-6.17, 1.19, 28.01], [-8.26, 2.35, 29.82], [-4.1, 7.12, 31.71], [-6.18, 1.19, 33.48], [-10.28, 5.94, 6.66], [-8.22, 7.12, 8.15], [-8.22, 4.75, 9.98], [-10.28, 5.94, 11.83], [-10.28, 3.56, 13.6], [-8.23, 4.75, 16.59], [-10.28, 5.94, 18.1], [-10.28, 3.56, 19.9], [-8.23, 4.75, 21.75], [-10.28, 5.94, 23.52], [-10.28, 3.56, 26.51], [-8.23, 4.75, 28.01], [-10.29, 5.95, 29.85], [-6.13, 3.6, 31.68], [-8.19, 4.74, 33.39], [-4.11, 2.37, 6.66], [-2.05, 3.56, 8.15], [-2.05, 1.19, 9.98], [-4.11, 2.37, 11.83], [-4.11, 0.0, 13.6], [-2.06, 1.19, 16.59], [-4.11, 2.37, 18.1], [-4.11, 0.0, 19.9], [-2.06, 1.19, 21.75], [-4.11, 2.37, 23.52], [-4.11, 0.0, 26.51], [-2.06, 1.19, 28.01], [-4.07, 2.33, 29.82], [-12.34, 0.1, 31.68], [-2.05, 1.18, 33.54], [-6.17, 5.94, 6.66], [-4.11, 7.12, 8.15], [-4.11, 4.75, 9.98], [-6.17, 5.94, 11.83], [-6.17, 3.56, 13.6], [-4.11, 4.75, 16.59], [-6.17, 5.94, 18.1], [-6.17, 3.56, 19.9], [-4.11, 4.75, 21.75], [-6.17, 5.94, 23.52], [-6.17, 3.56, 26.51], [-4.11, 4.75, 28.01], [-6.15, 5.95, 29.87], [-2.09, 3.54, 31.73], [-4.16, 4.74, 33.52], [-12.34, 2.37, 6.66], [-10.28, 3.56, 8.15], [-10.28, 1.19, 9.98], [-12.34, 2.37, 11.83], [-12.34, 0.0, 13.6], [-10.28, 1.19, 16.59], [0.0, 2.37, 18.1], [-12.34, 0.0, 19.9], [-10.28, 1.19, 21.75], [-12.34, 2.37, 23.52], [-12.34, 0.0, 26.51], [-10.28, 1.19, 28.01], [-0.01, 2.39, 29.89], [-8.23, 0.05, 31.68], [-10.27, 1.19, 33.52], [-2.05, 5.94, 6.66], [-12.34, 7.12, 8.15], [-12.33, 4.75, 9.98], [-2.06, 5.94, 11.83], [-2.06, 3.56, 13.6], [-12.34, 4.75, 16.59], [-2.06, 5.94, 18.1], [-2.06, 3.56, 19.9], [-12.34, 4.75, 21.75], [-2.06, 5.94, 23.52], [-2.06, 3.56, 26.51], [0.0, 4.75, 28.01], [-2.07, 5.94, 29.88], [-10.26, 3.51, 31.65], [-12.31, 4.79, 33.37], [-6.75, 0.23, 53.59], [-10.72, 5.25, 53.86], [-11.51, 1.71, 52.96], [-8.12, 1.78, 52.9], [-9.16, 5.64, 52.49], [-6.7, 3.49, 52.16], [-9.82, 1.43, 51.35], [-12.19, 6.27, 51.01], [-11.35, 3.06, 50.42], [-8.27, 3.09, 50.35], [-7.53, 6.93, 49.69], [-9.81, 4.7, 49.52], [-6.73, 2.61, 48.59], [-10.6, 0.4, 48.37], [-11.36, 4.24, 47.75], [-8.27, 4.27, 47.69], [-9.03, 0.98, 47.07], [-6.73, 5.9, 46.85], [-9.81, 3.81, 45.91], [-12.11, 1.6, 45.69], [-11.36, 5.44, 45.08], [-8.27, 5.46, 45.02], [-7.52, 2.18, 44.4], [-9.82, 7.1, 44.18], [-6.73, 5.01, 43.24], [-10.6, 2.8, 43.02], [-11.36, 6.63, 42.4], [-8.27, 6.66, 42.34], [-9.03, 3.37, 41.72], [-6.73, 1.17, 41.5], [-9.82, 6.2, 40.57], [-12.14, 3.98, 40.37], [-11.35, 0.69, 39.74], [-8.27, 0.73, 39.65], [-7.42, 4.63, 39.01], [-9.8, 2.34, 38.7], [-6.74, 0.31, 37.91], [-10.56, 5.24, 37.65], [-11.49, 1.94, 37.15], [-8.13, 2.04, 37.06], [-9.02, 5.72, 36.3], [-6.72, 3.52, 36.37], [-0.58, 0.23, 53.59], [-4.55, 5.25, 53.86], [-5.34, 1.71, 52.96], [-1.95, 1.78, 52.9], [-2.99, 5.64, 52.49], [-0.53, 3.49, 52.16], [-3.65, 1.43, 51.35], [-6.02, 6.27, 51.01], [-5.18, 3.06, 50.42], [-2.1, 3.09, 50.35], [-1.36, 6.93, 49.69], [-3.64, 4.7, 49.52], [-0.56, 2.61, 48.59], [-4.43, 0.4, 48.37], [-5.19, 4.24, 47.75], [-2.1, 4.27, 47.69], [-2.86, 0.98, 47.07], [-0.56, 5.9, 46.85], [-3.64, 3.81, 45.91], [-5.94, 1.6, 45.69], [-5.19, 5.44, 45.08], [-2.1, 5.46, 45.02], [-1.35, 2.18, 44.4], [-3.65, 7.1, 44.18], [-0.56, 5.01, 43.24], [-4.43, 2.8, 43.02], [-5.19, 6.63, 42.4], [-2.1, 6.66, 42.34], [-2.86, 3.37, 41.72], [-0.56, 1.17, 41.5], [-3.65, 6.2, 40.57], [-5.94, 3.99, 40.36], [-5.2, 0.68, 39.72], [-2.11, 0.72, 39.67], [-1.32, 4.61, 39.07], [-3.64, 2.35, 38.72], [-0.58, 0.28, 37.94], [-4.27, 5.31, 37.46], [-5.34, 2.01, 37.16], [-1.97, 2.02, 37.12], [-2.65, 5.75, 36.18], [-0.54, 3.5, 36.46]], "largest_force_eV_per_A": 0.014}, "notes_on_the_results": {"warnings": ["The slab of Sb₂TeSe₂ carries a field. The values are less sure for that.", "In the slab of Sb₂TeSe₂, the elements' potentials have shifted from the bulk's by amounts that differ by 0.32 eV, and their mean places its edges.", "Spin–orbit coupling may close or invert Sb₂TeSe₂'s gap, so its edges may be out by a few tenths of an eV.", "The comparison with measurements had no search of the whole zone, and took every spin–orbit shift from r²SCAN, so it doesn't test how the edges of Sb₂TeSe₂ are found here."], "why_null": "Values of bare_ionisation_energy_eV, bare_electron_affinity_eV, valence_offset_eV, conduction_offset_eV, interface_dipole_eV and alignment that aren't known to be sound are left out."}, "run_times": ["structure search with the learned potential PET-MAD and D3 (174 atoms): 197 s on 16 vCPUs (AMD EPYC).", "r²SCAN+rVV10 potentials and edges of a bulk crystal in our DFT code, 2 runs (5 to 12 atoms): 6 to 8 s each on 16 vCPUs (AMD EPYC).", "HSE06 band edges of a bulk crystal in our DFT code, 2 runs (5 to 12 atoms): 12 to 21 s each on 16 vCPUs (AMD EPYC, Intel Xeon).", "r²SCAN+rVV10 relaxation of a slab in our DFT code, 3 runs (84 to 174 atoms): 137 to 1,670 s each on 16 vCPUs (AMD EPYC, Intel Xeon).", "r²SCAN+rVV10 single point of a slab in our DFT code, 3 runs (84 to 174 atoms): 50 to 785 s each on 16 vCPUs (AMD EPYC, Intel Xeon).", "HSE06 band edges of Sb₂TeSe₂, at listed points and over the zone, in our DFT code (5 atoms): 22 s on 16 vCPUs (Intel Xeon).", "HSE06 band edges of Sb₂TeSe₂ over the zone, without and with spin–orbit coupling, each started from r²SCAN, in our DFT code (5 atoms): 251 s on 16 vCPUs (Intel Xeon).", "HSE06 band edges of LaOS, at listed points and over the zone, in our DFT code (12 atoms): 28 s on 16 vCPUs (Intel Xeon)."]}